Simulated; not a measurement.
{"property": "nucleation of a metal on a surface: a small cluster, flat against heaped", "metal": "Co", "atoms": 5, "substrate": "monolayer MoSe₂", "series": ["Co clusters on monolayer MoSe₂, by the number of atoms", "Clusters of 5 atoms on monolayer MoSe₂, by the metal", "Clusters of 5 Co atoms, by the substrate"], "slab": "It's one free-standing layer. Its cell has 48 atoms.", "method": "Plane-wave PAW DFT, with a dipole correction, a 2×2 k-mesh and 0.03 eV of Gaussian smearing, from which the energies are extrapolated to none. r²SCAN+rVV10 (cutoff 510 eV) chose the structures. PBEsol (420 eV) and rev-vdW-DF2 (420 eV) relaxed those again wherever they give a value, with no wider search. Each of these has its own lattice constant. In the DFT code each final energy had a search for lower electronic states with collinear spins, which doesn't try every magnetic order. There is no spin–orbit, zero-point or thermal term, and no vibrations were calculated. The free atom is in each method's lowest state, which needn't be the real atom's.", "search": "The learned potentials PET-MAD-S v1.6.0 and PET-OMat-S v1.0.0 (with D3) and a third one relaxed 470 random, grown and altered starts, and any that split or came within 4.3 Å of its periodic image was dropped. r²SCAN+rVV10 at 450 eV on a 1×1 k-mesh shifted off Γ began to relax 24 of their low structures, and went on with 9, of which 4 had the full settings. A potential also chose some of the relaxations' steps, but every structure here ends on DFT's own forces (at most 0.06 eV/Å, or 0.08 in the other relaxed methods).", "definitions": "A cluster is heaped if an atom sits on top of others, or stands over 1.2 Å above one and clearly further from the slab, so an upright one counts. Any other is called flat, and can be tilted, puckered or even three-dimensional. Either may be a saddle. One under which a bond of the slab has parted counts apart, as reacted. Reactions, alloying and defects weren't searched for. But for their difference, the energies are of the lower of flat and heaped, and a positive binding is a gain.", "known_errors": "This method missed our own marks against measurements. In r²SCAN+rVV10, dimers' binding on metals had a median error of 47% (0.09 eV; always guessing the measured median gives 34%), too strong in 6 of 14, with the right sign in 10 of 11 changes over 0.1 eV. Lone atoms' binding, nearly all on metals, had a median error of 26% (0.53 eV; always guessing the measured median gives 15%), too strong in 21 of 26, with the right sign in 48 of 62 changes over 0.1 eV. Whether the flat cluster of six is the lower gave the observed wetting in 50 of 59 pairs, and wrongly said 'wets' in 9 and 'does not wet' in 0, while guessing that metals alone are wetted gets 50. No nitride, silica or passivated face was among these. A search of twice the effort from another seed, on 25 random pairs of this sort, ended over 0.1 eV lower for 8 of 129 structures and as much higher for 1 (by at most 1.2 eV, or 11% of that one's binding against free atoms). It found 6 forms that the first hadn't, and missed 3. With a denser mesh (and a metal one layer thicker) or a wider sheet, the binding per atom of 12 clusters of four against free atoms moved by at most 0.09 eV (2%). Heaped less flat moved by at most 0.11 eV (10% of its mean size), but for one case whose new search missed the lowest heap, by 2.0 eV.", "doubts": ["Some of these results are doubtful; see the notes after them."], "note": "Its flat form's atoms differ in height by 1.1 Å, so that form isn't a level layer.", "energies_eV": {"heaped less flat, for the whole cluster (positive if flat is lower)": {"r²SCAN+rVV10": -0.51, "PBEsol": -1.26, "rev-vdW-DF2": -1.06}, "binding per atom, against lone adatoms": {"r²SCAN+rVV10": 0.72, "PBEsol": 0.69, "rev-vdW-DF2": 0.74}, "binding of the last atom, against a lone adatom": {"r²SCAN+rVV10": 1.03, "PBEsol": 0.96, "rev-vdW-DF2": 1.05}, "energy per atom over the bulk metal": {"r²SCAN+rVV10": 2.18, "PBEsol": 2.19, "rev-vdW-DF2": 2.11}, "binding per atom, against free atoms": {"r²SCAN+rVV10": 2.71, "PBEsol": 3.63, "rev-vdW-DF2": 3.06}, "binding against two clusters, of 3 and 2 atoms": {"r²SCAN+rVV10": 1.63, "PBEsol": 1.58, "rev-vdW-DF2": 1.65}}, "agreement_on_the_sign": {"heaped less flat, for the whole cluster (positive if flat is lower)": "all 3 methods agree", "binding per atom, against lone adatoms": "all 3 methods agree"}, "reacted_over_the_lowest_intact_in_r²SCAN+rVV10_eV": -1.87, "structures_in_r²SCAN+rVV10": {"surface_cell_ang": [[13.22, 0.0], [6.61, 11.44]], "flat": {"shape": "planar", "raised_atoms": 0, "distances_between_neighbours_ang": [2.3, 2.3, 2.34, 2.35, 2.41, 2.43, 2.45], "each_atom's_nearest_in_the_slab_ang": ["Se 2.39", "Se 2.41", "Se 2.41", "Se 2.55", "Se 2.32, Se 2.36, Se 2.44"], "heights_over_the_clean_slab's_highest_atom_but_H_ang": [2.2, 2.39, 2.21, 2.17, 1.34], "largest_move_of_a_slab_atom_but_H_ang": 0.1, "bader_charge_e": 0.85, "atoms'_Hirshfeld_moments_muB": [2.1, 2.3, 2.1, 2.2, 1.8], "moment_of_the_cell_muB": 11.0, "highest_filled_and_lowest_empty_level_on_the_mesh_from_the_vacuum_eV": [-4.32, -3.93], "binding_within_the_cluster_lifted_off_and_frozen_eV": 9.65, "binding_of_that_frozen_cluster_to_the_slab_eV": 3.41, "distance_to_its_periodic_image_ang": 9.1, "atoms_from_its_middle_ang": ["Co -1.36 -2.04 0.14", "Co -0.69 0.20 0.33", "Co 0.92 -1.43 0.15", "Co 1.48 0.93 0.11", "Co -0.35 2.34 -0.72"], "nearest_slab_atoms_ang": ["Se 1.23 3.43 -2.03", "Se -0.53 0.41 -2.07", "Se -2.16 -2.38 -2.09", "Se 1.19 -2.36 -2.06", "Se -2.15 3.37 -2.00", "Se 2.80 0.49 -2.03", "Mo -0.47 2.42 -3.69"]}, "heaped": {"shape": "three-dimensional", "raised_atoms": 2, "distances_between_neighbours_ang": [2.25, 2.25, 2.32, 2.33, 2.38, 2.4, 2.4, 2.53, 3.26], "each_atom's_nearest_in_the_slab_ang": ["Se 2.62, Se 2.64", "Se 2.86", "Se 2.28, Se 2.28, Se 2.30", "Se 2.26, Se 2.27, Se 2.30", "Se 3.59"], "heights_over_the_clean_slab's_highest_atom_but_H_ang": [2.07, 2.88, 1.2, 1.18, 3.37], "largest_move_of_a_slab_atom_but_H_ang": 0.16, "bader_charge_e": 0.79, "atoms'_Hirshfeld_moments_muB": [2.0, 2.3, 1.2, 1.3, 2.3], "moment_of_the_cell_muB": 9.0, "highest_filled_and_lowest_empty_level_on_the_mesh_from_the_vacuum_eV": [-4.21, -3.67], "binding_within_the_cluster_lifted_off_and_frozen_eV": 9.99, "binding_of_that_frozen_cluster_to_the_slab_eV": 3.57, "distance_to_its_periodic_image_ang": 10.0, "atoms_from_its_middle_ang": ["Co -0.87 0.90 -0.07", "Co 1.01 -0.02 0.74", "Co -0.40 -1.29 -0.94", "Co 1.24 1.53 -0.96", "Co -0.99 -1.12 1.23"], "nearest_slab_atoms_ang": ["Se 1.40 -0.44 -2.07", "Se -0.47 2.55 -2.06", "Se -2.10 -0.29 -2.09", "Se 2.99 2.53 -2.08", "Se -0.37 -3.28 -2.09", "Mo 1.27 1.57 -3.76", "Mo -0.39 -1.32 -3.76"]}, "reacted": {"shape": "three-dimensional", "distances_between_neighbours_ang": [2.29, 2.31, 2.32, 2.35, 2.35, 2.7, 2.83, 2.9], "each_atom's_nearest_in_the_slab_ang": ["Se 2.25, Se 2.43, Se 2.45", "Se 2.25, Se 2.42, Se 2.50", "Se 2.35", "Se 2.41, Mo 2.44, Se 2.72, Se 2.73", "Se 2.20, Se 2.21, Se 2.43"], "heights_over_the_clean_slab's_highest_atom_but_H_ang": [1.14, 1.18, 2.79, 0.15, 1.11], "slab_bonds_parted": {"Mo–Se": 3}, "largest_move_of_a_slab_atom_but_H_ang": 2.59, "bader_charge_e": 1.3, "atoms'_Hirshfeld_moments_muB": [1.6, 1.6, 2.0, 1.7, 1.1], "moment_of_the_cell_muB": 7.0, "highest_filled_and_lowest_empty_level_on_the_mesh_from_the_vacuum_eV": [-4.52, -4.17], "distance_to_its_periodic_image_ang": 9.9, "atoms_from_its_middle_ang": ["Co -1.01 0.98 -0.14", "Co 0.38 -1.33 -0.09", "Co 0.44 0.29 1.52", "Co -1.70 -1.00 -1.12", "Co 1.89 1.06 -0.16"], "nearest_slab_atoms_ang": ["Se 2.17 -0.78 -1.34", "Se 0.43 2.26 -1.32", "Se -1.56 -0.91 1.28", "Se 3.76 2.16 -1.26", "Mo -2.87 -1.67 -3.16", "Se -2.86 2.13 -1.28", "Se 0.42 -3.53 -1.28", "Se -2.80 -3.48 -1.38", "Se -4.40 -0.70 -1.38", "Mo 2.12 1.21 -2.97", "Mo 0.33 -1.64 -2.98", "Mo -1.26 1.11 -2.97"]}}, "lone_adatom": {"binding_against_the_free_atom_eV": {"r²SCAN+rVV10": 1.99, "PBEsol": 2.94, "rev-vdW-DF2": 2.33}, "in_r²SCAN+rVV10": {"each_atom's_nearest_in_the_slab_ang": ["Se 2.20, Se 2.22, Se 2.26"], "heights_over_the_clean_slab's_highest_atom_but_H_ang": [0.99], "largest_move_of_a_slab_atom_but_H_ang": 0.17, "bader_charge_e": 0.39, "atoms'_Hirshfeld_moments_muB": [1.3], "moment_of_the_cell_muB": 1.0, "highest_filled_and_lowest_empty_level_on_the_mesh_from_the_vacuum_eV": [-4.51, -3.89]}}, "free_atom's_unpaired_electrons": {"r²SCAN+rVV10": 3.0, "PBEsol": 3.0, "rev-vdW-DF2": 3.0, "HSE06+D3(BJ)": 3.0}, "bulk_metal_cohesive_energy_eV": {"r²SCAN+rVV10": 4.89, "PBEsol": 5.82, "rev-vdW-DF2": 5.17}, "fcc_Co_over_the_hcp_that_is_the_reference_eV": {"r²SCAN+rVV10": -0.04, "PBEsol": 0.02, "rev-vdW-DF2": 0.02}, "clean_slab_in_r²SCAN+rVV10": {"band_edges_from_the_vacuum_on_a_3x3_mesh_through_Gamma_eV": [-5.58, -4.01]}, "other_runs": "Those of the lone adatom, the clean slab and the other references are in this pair's record of two atoms, and each smaller cluster's in its own.", "notes_on_the_results": {"doubts": ["With 2, 3, 4 and 5 Co a reacted structure lies lower in r²SCAN+rVV10, so the intact ones that the energies use are only metastable.", "The program questioned the state or energy of the heaped cluster of 4 in HSE06+D3(BJ) (dispersion_reference_change, unconfirmed_state)."]}, "run_times": ["relaxations with a learned potential, and not DFT, 5 runs (53 atoms): 1 to 18 s each on one shared H100.", "search for a cluster's structures on the learned potential PET-MAD-S v1.6.0 (53 atoms): 222 s on 8 vCPUs (Intel Xeon).", "search for a cluster's structures on the learned potential PET-OMat-S v1.0.0 (53 atoms): 202 s on 8 vCPUs (Intel Xeon).", "r²SCAN+rVV10 points of a first look at a cluster, in the DFT code, 12 runs (53 atoms): 161 to 494 s each on 8 vCPUs (AMD EPYC, AMD EPYC 9755, Intel Xeon).", "r²SCAN+rVV10 points of a first look at a cluster (first steps chosen on PET-MAD-S v1.6.0, corrected to them), in the DFT code, 6 runs (53 atoms): 181 to 833 s each on 8 vCPUs (AMD EPYC, Intel Xeon).", "r²SCAN+rVV10 points of a first look at a cluster (first steps chosen on PET-OMat-S v1.0.0, corrected to them), in the DFT code, 6 runs (53 atoms): 150 to 685 s each on 8 vCPUs (AMD EPYC, Intel Xeon).", "r²SCAN+rVV10 points that relax a cluster (first steps chosen on PET-OMat-S v1.0.0, corrected to them), in the DFT code, 2 runs (53 atoms): 223 to 468 s each on 8 vCPUs (AMD EPYC 9755, Intel Xeon).", "r²SCAN+rVV10 points that relax a cluster, in the DFT code, 5 runs (53 atoms): 398 to 1,297 s each on 8 vCPUs (AMD EPYC, AMD EPYC 9755, Intel Xeon).", "r²SCAN+rVV10 points that relax a cluster (first steps chosen on PET-MAD-S v1.6.0, corrected to them), in the DFT code, 2 runs (53 atoms): 780 to 1,190 s each on 8 vCPUs (AMD EPYC 9755).", "r²SCAN+rVV10 points that relax a cluster, with the search for lower states (first steps chosen on PET-OMat-S v1.0.0, corrected to them), in the DFT code (53 atoms): 1,153 s on 16 vCPUs (AMD EPYC).", "r²SCAN+rVV10 points that relax a cluster, with the search for lower states, in the DFT code, 2 runs (53 atoms): 2,056 to 3,159 s each on 16 vCPUs (AMD EPYC 9755, Intel Xeon).", "r²SCAN+rVV10 points that relax a cluster, with the search for lower states (first steps chosen on PET-MAD-S v1.6.0, corrected to them), in the DFT code (53 atoms): 1,682 s on 16 vCPUs (AMD EPYC).", "PBEsol points that relax a cluster, with the search for lower states (first steps chosen on PET-OMat-S v1.0.0, corrected to them), in the DFT code (53 atoms): 534 s on 16 vCPUs (AMD EPYC).", "rev-vdW-DF2 points that relax a cluster, with the search for lower states (first steps chosen on PET-OMat-S v1.0.0, corrected to them), in the DFT code (53 atoms): 1,364 s on 16 vCPUs (Intel Xeon).", "r²SCAN+rVV10 single points of a cluster lifted off its slab, with the search for lower states, in the DFT code, 2 runs (5 atoms): 1,084 to 1,184 s each on 8 vCPUs (AMD EPYC 9755).", "PBEsol points that relax a cluster, with the search for lower states, in the DFT code (53 atoms): 446 s on 16 vCPUs (AMD EPYC 9R45).", "rev-vdW-DF2 points that relax a cluster, with the search for lower states, in the DFT code (53 atoms): 803 s on 16 vCPUs (AMD EPYC)."]}